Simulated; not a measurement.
{"formula": "Fr6H5Br", "space_group": "C2/m", "property": "Bader charges", "method": {"name": "r²SCAN+rVV10, with Bader's analysis of the density", "program": "our DFT code", "known_error": "In our tests on over 100 crystals, our DFT code's and VASP's mean charges of an element differed by 0.01 e in the median, and by about 0.3 e at most, in perchlorates, where our DFT code's match a calculation with all the electrons."}, "notes": ["A Bader charge is not an oxidation state: in a salt it's usually smaller, and in an alloy it also counts how the atoms share the space.", "Our own script averages the atoms' charges, and gives any maximum of the density on a bond between two like atoms of a non-metal or metalloid to those atoms.", "The values leave out spin–orbit coupling.", "The remaining notes are on the crystal's structure and ground state.", "Nearly all the compounds of Fr from which the hull is built are copies of like elements' compounds, so a missing competing phase is likelier than usual.", "The gap in r²SCAN+rVV10 is typically 20 to 30% too narrow, by our tests."], "structure": {"cell": {"a": 8.128, "b": 14.043, "c": 8.09, "beta": 109.73}, "sites": [["Fr", "4i", 0.2322, 0, 0.771], ["Fr", "8j", 0.2287, 0.1809, 0.2399], ["H", "2a", 0, 0, 0], ["H", "4g", 0, 0.3403, 0], ["H", "4h", 0, 0.1698, 0.5], ["Br", "2d", 0, 0.5, 0.5]], "relaxed_in": "r²SCAN+rVV10", "starting_structure": "a guess, made by putting other elements into another crystal's structure, with its cell estimated from like compounds, by learned potentials and a fit to DFT's volumes"}, "values": {"mean_charges_e": {"Fr": 0.77, "H": -0.76, "Br": -0.83}, "mean_basin_volumes_Å3": {"Fr": 47.3, "H": 20.8, "Br": 44.9}}, "ground_state": {"method": "r²SCAN+rVV10", "program": "our DFT code", "energy_above_hull_meV_per_atom": 26, "magnetic_order": "none"}, "run_times": {"this_property": ["Our DFT code, r²SCAN+rVV10 single point with Bader charges (12 atoms, 96 k-points): 13 s on 16 vCPUs (Intel Xeon)."]}}